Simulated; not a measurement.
{"reaction": "ReF6 + AlH(CH3)2 → ReHF5 + Al(CH3)2F", "what": "Exchange of ligands in the gas: F on Re changes places with H on the Al of AlH(CH3)2.", "about": "One reaction of two uncharged molecules in the gas. The first is a precursor for atomic layer or chemical vapour deposition, a fragment of one or the product of its earlier exchanges, and the other a co-reactant, etchant, by-product or radical that it may meet. Such reactions run where doses overlap, and are only analogues of those on a surface. The reaction was listed by rule, so the same pair may react faster in another way, and its molecules may never have been made. Each is taken as a monomer, though some, such as BH3 and many of Al's, dimerise. Formulas show which atoms are joined, and no multiple bonds.", "method": {"program": "PySCF 2.15.1, in Gaussian basis sets with density fitting. Elements beyond Kr have scalar-relativistic core potentials, and lighter ones no relativity.", "search": "The learned potential OrbMol-v2 searched each molecule's shapes, conformers and spins. It sought the path from random guesses with the bonds half made, and by drawing the free molecules together, and followed each saddle down on both sides. Isomers of one complex are taken to interconvert freely.", "structures": "The lowest few forms of each molecule and the lowest path's saddles were relaxed in ωB97X-D3(BJ), in def2-TZVP with def2-SVP on C and H. So were that path's intermediates, and the reactants' complex and the deepest one where the potential binds them by over 34 kJ/mol, in one whole spin. That functional also gave the harmonic vibrations (by finite differences), the dipoles, the Mayer bond orders and the Hirshfeld charges, whose free atoms are spherical, spin-restricted Hartree–Fock ones.", "energies": "Single points on those structures in def2-TZVPD, with no counterpoise correction. ωB97M-V is the main method, and each molecule has the spin that is lowest in it. Open shells are unrestricted, and so is a singlet saddle, pair's complex or molecule with a partly filled d shell, where ωB97X-D3(BJ) finds that lower. Those states were tested for stability only in that functional, from which the others start. The d⁰ molecules of Cr, Ru and Os were tested too, unless a doubt says otherwise, but are taken as open shells only where all four functionals prefer that by 8 kJ/mol or more, since exact exchange favours it. Other singlet molecules are restricted and untested. r²SCAN has no exact exchange, and usually puts barriers too low. Spin–orbit coupling is left out, but for the levels of free O, OH and halogen atoms, which are from separate first-order PBE0 runs in our DFT code.", "CCSD(T)": "On restricted Hartree–Fock orbitals with a frozen core, in def2-TZVPP, plus MP2's change on going to def2-QZVPP. It isn't extrapolated to a complete basis. Transition metals' outer s and p shells, and the d shells of Ga to Br and In to I, are correlated in these valence bases with no counterpoise correction, which overbinds their saddles and complexes (by up to 26 kJ/mol, or 39%, in a few tests in MP2).", "thermal_terms": "Ideal gases at 1 bar, of rigid rotors with unscaled harmonic vibrations, each in one conformer. The entropy of modes under about 100 cm⁻¹ is damped by Grimme's formula. All the methods share these terms.", "rates": "Transition-state theory from the free reactants over each saddle, with Eckart's tunnelling. That is in series with their meeting, as hard spheres 5 Å across, and with the products' parting, by detailed balance with such a meeting (or for a single product, with its falling apart at kT/h). They're forward rates, in the limit of high pressure, with any complex in a steady state. An error of 10 kJ/mol changes one eightfold at 300 °C. The shared entropies' error can be tenfold too, and isn't in the spread."}, "known_errors": ["Against measurements on small molecules, ωB97M-V missed three of our five marks. Its reaction enthalpies are off by 7 kJ/mol on average (8%) in 27 cases with no transition metal, which passed, and by 20 (24%) in 14 with one, which missed. Its 16 rates of abstraction are off threefold on average, which passed. Its 12 other rates are off twentyfold, and their changes between like cases by 106%, which missed. The worst are its only two of transition metals: Ti(NMe2)4 with NH3 is ten million times too slow, for no known reason, and Fe(CO)4 with H2, which changes spin, 20,000 times too fast. Its 20 activation energies are off by 7 kJ/mol (42%), which missed. In that order CCSD(T), which lacks that Ti case, is off by 6%, 16%, elevenfold, eightfold and 21%. Four more cases have no calculated rate. Nearly all the rates are of silanes and germanes, and none is of Mo, W, Ru, Rh or Ir, nor of an exchange between centres, a silylation, an addition to an oxo or a transfer of O.", "In 47 random cases with a rate, most of them small, a separate search from other random starts gave one over ten times higher in 1 (2%), by 300,000 times, and over ten times lower in 2.", "DFT refines only the potential's lowest saddle for a stage, unless that fails. "], "molecules": {"ReF6": {"spin": "doublet", "reacting_bonds": ["Re–F 1.82 Å, order 1.07"], "charges_e": ["Re +0.92"], "dipole_D": 0.0, "symmetry_number": 24}, "AlH(CH3)2": {"spin": "singlet", "reacting_bonds": ["Al–H 1.59 Å, order 0.94"], "charges_e": ["Al +0.55"], "dipole_D": 0.75, "symmetry_number": 2}, "ReHF5": {"spin": "doublet", "reacting_bonds": ["Re–H 1.64 Å, order 0.95"], "charges_e": ["Re +0.83"], "dipole_D": 1.38, "symmetry_number": 1}, "Al(CH3)2F": {"spin": "singlet", "reacting_bonds": ["Al–F 1.67 Å, order 1.06"], "charges_e": ["Al +0.65"], "dipole_D": 1.97, "symmetry_number": 2}}, "reaction_enthalpy_at_298_K_kJ_mol": {"ωB97M-V": -113.1, "PW6B95-D3(BJ)": -110.3, "PBE0-D3(BJ)": -106.3, "r²SCAN-D4": -94.2, "CCSD(T)": -124.8, "range": "30.6 kJ/mol, 28% of their mean size", "signs": "agree"}, "of_which_zero_point_kJ_mol": 7.5, "reaction_entropy_at_298_K_J_mol_K": 25.7, "ωB97M-V_reaction_free_energy_at_1_bar_kJ_mol": {"100 °C": -122.7, "200 °C": -125.2, "300 °C": -127.7, "400 °C": -130.1}, "paths": [{"whole_spin": "doublet", "tries": 128, "path": "The lowest found. A lower one may exist.", "stages": [{"saddle_between": "the reactants' complex and an intermediate with both the old and the new bonds, by descents on the potential, whose saddle is like this one", "imaginary_mode_cm-1": "219i", "enthalpy_over_the_free_reactants_at_298_K_kJ_mol": {"ωB97M-V": -7.8, "PW6B95-D3(BJ)": -15.5, "PBE0-D3(BJ)": -10.5, "r²SCAN-D4": -23.6, "range": "15.8 kJ/mol, 110% of their mean size", "signs": "agree"}, "of_which_zero_point_kJ_mol": 9.1, "entropy_at_298_K_J_mol_K": -175.8, "parting": ["Re–F 1.92 Å, order 0.71", "Al–H 1.62 Å, order 0.79"], "forming": ["Re–H 2.71 Å, order 0.16", "Al–F 2.04 Å, order 0.27"], "charge_on_the_first_reactants_atoms_e": 0.15, "spin_on_them": 0.97, "structure_Å": "Re 0.00 0.00 0.00; F -0.02 1.90 -0.25; F -0.86 0.09 1.59; F -1.12 -0.28 -1.40; F 1.28 -0.07 -1.31; F 0.08 -1.82 0.22; F 1.48 0.24 1.06; Al -1.89 2.73 -0.23; C -1.76 3.91 1.32; H -2.74 4.34 1.58; H -1.08 4.76 1.13; H -1.39 3.38 2.22; C -2.04 3.35 -2.07; H -3.07 3.70 -2.28; H -1.37 4.20 -2.28; H -1.82 2.55 -2.80; H -2.41 1.23 0.06"}, {"saddle_between": "an intermediate with both the old and the new bonds and the products' complex, by descents on the potential, whose saddle is like this one", "imaginary_mode_cm-1": "72i", "enthalpy_over_the_free_reactants_at_298_K_kJ_mol": {"ωB97M-V": -134.6, "PW6B95-D3(BJ)": -135.9, "PBE0-D3(BJ)": -127.1, "r²SCAN-D4": -123.9, "range": "12.0 kJ/mol, 9% of their mean size", "signs": "agree"}, "of_which_zero_point_kJ_mol": 15.0, "entropy_at_298_K_J_mol_K": -170.8, "parting": ["Re–F 2.20 Å, order 0.31", "Al–H 2.13 Å, order 0.10"], "forming": ["Re–H 1.65 Å, order 0.84", "Al–F 1.75 Å, order 0.75"], "charge_on_the_first_reactants_atoms_e": -0.3, "spin_on_them": 1.01, "structure_Å": "Re 0.00 0.00 0.00; F -1.01 0.41 -1.48; F -0.96 1.33 0.91; F -1.03 -1.55 -0.30; F 1.43 -1.02 -0.57; F 1.41 0.25 1.67; F 1.16 1.38 -0.46; Al 0.47 0.11 3.13; C -0.05 1.79 3.92; H 0.29 2.65 3.32; H 0.36 1.90 4.94; H -1.15 1.85 4.00; C 0.39 -1.69 3.82; H 0.94 -1.76 4.77; H -0.65 -1.99 4.03; H 0.82 -2.43 3.12; H -0.44 -0.75 1.41"}], "lowest_complexes_found": [{"what": "the products' complex", "enthalpy_over_the_free_reactants_at_298_K_kJ_mol": {"ωB97M-V": -235.7, "PW6B95-D3(BJ)": -231.1, "PBE0-D3(BJ)": -218.3, "r²SCAN-D4": -212.2, "range": "23.5 kJ/mol, 10% of their mean size", "signs": "agree"}, "entropy_at_298_K_J_mol_K": -172.3, "parting": ["Re–F 2.08 Å, order 0.47", "Al–H 3.75 Å, order 0.00"], "forming": ["Re–H 1.61 Å, order 0.94", "Al–F 1.85 Å, order 0.52"], "other_bonds_between_the_two": ["F–Al 1.85 Å, order 0.53"], "charge_on_the_first_reactants_atoms_e": -0.19, "spin_on_them": 1.0}, {"what": "an intermediate with both the old and the new bonds", "enthalpy_over_the_free_reactants_at_298_K_kJ_mol": {"ωB97M-V": -138.0, "PW6B95-D3(BJ)": -143.1, "PBE0-D3(BJ)": -135.7, "r²SCAN-D4": -135.5, "range": "7.6 kJ/mol, 6% of their mean size", "signs": "agree"}, "entropy_at_298_K_J_mol_K": -166.4, "parting": ["Re–F 2.14 Å, order 0.39", "Al–H 1.86 Å, order 0.20"], "forming": ["Re–H 1.70 Å, order 0.73", "Al–F 1.77 Å, order 0.67"], "other_bonds_between_the_two": ["Re–Al 3.06 Å, order 0.14"], "charge_on_the_first_reactants_atoms_e": -0.24, "spin_on_them": 1.01}, {"what": "the reactants' complex", "enthalpy_over_the_free_reactants_at_298_K_kJ_mol": {"ωB97M-V": -20.7, "PW6B95-D3(BJ)": -25.5, "PBE0-D3(BJ)": -21.0, "r²SCAN-D4": -33.3, "range": "12.6 kJ/mol, 50% of their mean size", "signs": "agree"}, "entropy_at_298_K_J_mol_K": -147.3, "parting": ["Re–F 1.89 Å, order 0.82", "Al–H 1.59 Å, order 0.95"], "forming": ["Re–H 4.70 Å, order 0.00", "Al–F 2.19 Å, order 0.17"], "charge_on_the_first_reactants_atoms_e": 0.22, "spin_on_them": 1.0}]}], "rates": {"°C": [100, 200, 300, 400], "log10_rate_constant_cm3_per_molecule_and_s": {"ωB97M-V": [-14.5, -14.6, -14.6, -14.6], "PW6B95-D3(BJ)": [-13.5, -13.8, -14.0, -14.0], "PBE0-D3(BJ)": [-14.2, -14.3, -14.4, -14.4], "r²SCAN-D4": [-12.3, -12.9, -13.2, -13.4], "range": [2.2, 1.7, 1.4, 1.2]}, "ωB97M-V_log10_chance_per_collision": [-5.0, -5.2, -5.2, -5.3], "ωB97M-V_limited_at_300_°C_by": "a saddle", "ωB97M-V_tunnelling_factor_at_the_highest_saddle": [1.0, 1.0, 1.0, 1.0]}, "doubts": ["An open 5d shell has strong spin–orbit coupling, which is left out, and can move these energies by tens of kJ/mol.", "Some of these results are doubtful; see the notes after them."], "notes_on_the_results": {"doubts": ["Its highest saddle lies below the free reactants in electronic energy, where transition-state theory overstates the rate. No barrier was sought on the way into the complex before it."]}, "run_times": ["search over shapes, conformers and spins, with the learned potential OrbMol-v2, 4 runs (7 to 10 atoms): 15 to 22 s each on 4 vCPUs (AMD EPYC, Intel Xeon).", "ωB97X-D3(BJ) relaxations and vibrations, and single points in four functionals, in PySCF, 2 runs (7 atoms): 1,032 to 1,198 s each on 16 vCPUs (AMD EPYC).", "ωB97X-D3(BJ) relaxations and vibrations, and single points in four functionals, in PySCF, 2 runs (10 atoms): 106 to 127 s each on 4 vCPUs (AMD EPYC).", "search for a reaction's path, with the learned potential OrbMol-v2, 2 runs (17 atoms): 489 to 572 s each on 16 vCPUs (AMD EPYC).", "ωB97X-D3(BJ) saddle search and vibrations, and single points in four functionals, in PySCF, 2 runs (17 atoms): 2,986 to 3,158 s each on 16 vCPUs (AMD EPYC, Intel Xeon).", "ωB97X-D3(BJ) relaxation of a complex, its vibrations, and single points in four functionals, in PySCF, 3 runs (17 atoms): 2,312 to 2,886 s each on 16 vCPUs (AMD EPYC).", "CCSD(T) in a triple-zeta basis, and MP2 in that and a quadruple-zeta one, in PySCF, 2 runs (7 atoms): 3,653 to 3,675 s each on 16 vCPUs (AMD EPYC).", "CCSD(T) in a triple-zeta basis, and MP2 in that and a quadruple-zeta one, in PySCF (10 atoms): 158 s on 4 vCPUs (AMD EPYC).", "CCSD(T) in a triple-zeta basis, and MP2 in that and a quadruple-zeta one, in PySCF (10 atoms): 176 s on 8 vCPUs (AMD EPYC)."]}